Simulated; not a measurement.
{"material": "I-42d AgGaTe₂(101) on P2₁/c Ag₂SiS₃(001)", "family": "junctions of semiconductors and insulators", "design": {"substrate": "Ag2SiS3", "film": "AgGaTe2", "fit": 1}, "method": "One abrupt interface between two stoichiometric slabs in vacuum, at 0 K, with the film strained to the substrate. Indices are on the axes of each space group's standard setting. Each crystal was relaxed beforehand in r²SCAN+rVV10 in VASP. The learned potential PET-MAD ranked its faces and endings, and with D3 chose the arrangement, and but for magnetic metals and some other magnets set the film's thinning and inner displacements and each slab's far face, which DFT holds as they are. r²SCAN+rVV10 in our DFT code (PAW, 480 eV, dipole correction) relaxed up to 6 Å on each side of the interface, and the same atoms of each slab alone, for up to three pairs of endings. The values are those of the pair with the highest work of separation less the cost of its two cuts, which is the potential's less what the bare slabs gain in DFT. Band edges are those of the unstrained bulk crystals in HSE06, plus any spin–orbit shift from r²SCAN in VASP, lined up by the atoms' potentials in each slab's middle, and followed to the interface along any field there.", "check_against_measurements": {"summary": "The valence offsets were compared with published measurements on 103 pairs, whatever face was measured, and the conduction offsets on 40, many of them derived from measured gaps. They were 0.91 and 0.93 eV off (root mean square). Half of the valence offsets were within 0.38 eV, but 19 missed by over 1 eV, and the worst by 3.9 eV. Sorted afterwards, those with a face that is said to be made neutral by a partly filled plane, or with a warning of a field, did no better than predicting no change, and those with a gap of over 6 eV were about 1.2 eV off. The work and the dipole are unchecked. About a fifth of the library was added after this comparison: most of its magnets, ordered alloys and semimetals, every crystal of over 24 atoms, and those with Pr, Nd or a noble gas.", "properties": {"valence offset": {"bar": "missed, with a mean error in a change of 0.92 eV, against a bar of 0.35 and 1.76 for predicting no change", "least_change_taken_as_resolved": "0.95 eV"}, "conduction offset": {"bar": "missed, with a mean error in a change of 0.70 eV, against a bar of 0.35 and 1.42 for predicting no change", "least_change_taken_as_resolved": "0.95 eV"}}}, "known_limit": "Our DFT code often warns that a k-mesh, which is shifted off Γ, lacks the crystal's symmetry. For 107 bulk crystals with that warning, the HSE06 gaps were within 0.1 eV of VASP's. Its effect on the slabs is untested.", "warnings": ["Nothing tests how far the two crystals would react in time, or whether this interface could be grown. Other faces, endings or oxygen contents can give very different values."], "caution": "Some of these results are doubtful; see the notes after them.", "substrate": {"formula": "Ag2SiS3", "space_group": "P2_1/c", "lattice_lengths_A": [6.587, 6.612, 13.043], "face": "(001)", "cells_in_the_ending": 1, "outer_planes_before_relaxing": "Ag, S₂ at 1.2 Å, Ag at 1.7 Å, Si₂S at 2.8 Å (the cut goes through a plane of Ag₂, and leaves it partly filled, with Ag)", "on_the_relaxed_bare_face": "each element's outermost atom lies at a depth of 0.0 Å for Ag, 0.1 Å for S and 2.0 Å for Si", "hse06_gap_eV": 2.51, "r2scan_rvv10_gap_without_spin_orbit_coupling_eV": 1.82, "spin_orbit_coupling_included": true, "bare_ionisation_energy_eV": 6.12, "bare_electron_affinity_eV": 3.62}, "film": {"formula": "AgGaTe2", "space_group": "I-42d", "lattice_lengths_A": [6.32, 6.32, 12.068], "face": "(101)", "cells_in_the_ending": 1, "outer_planes_before_relaxing": "Ag, Te at 0.7 Å, Ag at 1.4 Å, Te at 2.2 Å", "on_the_relaxed_bare_face": "each element's outermost atom lies at a depth of 0.0 Å for Te, 0.7 Å for Ag and 2.3 Å for Ga", "note": "The lattice lengths are the unstrained crystal's, and the bare levels the strained film's.", "hse06_gap_eV": 1.06, "r2scan_rvv10_gap_without_spin_orbit_coupling_eV": 0.77, "spin_orbit_coupling_included": true, "bare_ionisation_energy_eV": 5.13, "bare_electron_affinity_eV": 4.07}, "fit": "2 cells of AgGaTe₂(101) on 2 of Ag₂SiS₃(001), with [010] along [100], in 87.1 Å² and 160 atoms; the film is strained by +4.2% and −2.9% in the plane and −1.2% along its normal", "values": {"valence_offset_eV": 0.6, "conduction_offset_eV": -0.85, "work_of_separation_J_per_m2": 0.39, "shortest_distance_across_A": 2.54, "interface_dipole_eV": -0.4, "alignment": "straddling (type I), with the lower conduction edge in AgGaTe₂ and the higher valence edge in AgGaTe₂"}, "standard_errors": {"work_of_separation_J_per_m2": 0.01, "valence_offset_eV": 0.04, "conduction_offset_eV": 0.04, "interface_dipole_eV": 0.03, "shortest_distance_across_A": 0.02}, "definitions": {"valence_offset_eV": "The film's valence edge less the substrate's.", "conduction_offset_eV": "The film's conduction edge less the substrate's.", "work_of_separation_J_per_m2": "The energy to part the interface into two relaxed slabs, with the film still strained.", "shortest_distance_across_A": "The shortest distance between an atom of the substrate and one of the film.", "interface_dipole_eV": "How far joining raises the film's levels against the substrate's, from where a common vacuum level puts them.", "standard_errors": "Rough allowances for tied endings, a field in a slab, charge in r²SCAN's bands or a semimetal's gap on the k-mesh. They aren't statistical, and leave out the method's own error."}, "search": ["the learned potential PET-MAD, with D3's dispersion, relaxed 128 placings of 4 pairs of endings, and has a work of separation of 0.35 J/m² for this one", "Ag₂SiS₃ ends, before relaxing and in one cell of its face, in Ag, S₂ at 1.2 Å, Ag at 1.7 Å, Si₂S at 2.8 Å (the cut goes through a plane of Ag₂, and leaves it partly filled, with Ag)", "AgGaTe₂ ends, before relaxing and in one cell of its face, in Ag, Te at 0.7 Å, Ag at 1.4 Å, Te at 2.2 Å"], "other_endings": ["in the same DFT with Ag₂SiS₃ ending in Ag, S₂ at 1.1 Å, Ag at 1.6 Å, Si₂S at 2.8 Å (the cut goes through a plane of Ag₂, and leaves it partly filled, with Ag), which ranks 0.03 J/m² behind: valence offset +0.67 eV, conduction offset −0.77 eV, dipole −0.34 eV and work of separation 0.36 J/m², with a bare ionisation energy of 6.14 eV for Ag₂SiS₃ and Ag–S nearest across (its joined cell's furthest atom, of Ag, moved 1.27 Å; less sure, for a rearranged joined cell)", "in the same DFT with AgGaTe₂ ending in Te, Ga at 0.6 Å, Te at 1.3 Å, Ga at 2.0 Å, which ranks 0.07 J/m² behind: valence offset +0.47 eV, conduction offset −0.98 eV, dipole −0.43 eV and work of separation 0.32 J/m², with a bare ionisation energy of 5.22 eV for AgGaTe₂ and Ga–S nearest across (its joined cell's furthest atom, of Ag, moved 1.02 Å)", "another pair of endings ties with the first, in this ranking or in the potential's alone, so its values could have come first"], "bonding": "shortest distance across 2.54 Å (Ag–S, the film's atom first); contacts within 1.17 times their covalent radii and 0.7 Å of both atoms' shortest: Ag–S 4.6 per nm² at 2.54–2.84 Å, Te–Ag 4.6 per nm² at 2.74–3.11 Å, Ag–Ag 4.6 per nm² at 2.84–3.04 Å", "structure": {"cell_A": [[6.587, 0.0, 0.0], [0.0, 13.223, 0.0], [0.0, 0.0, 57.6]], "symbols": "Ag S S Ag S Si Si S Ag S S Ag Ag S S Ag S Si Si S Ag S S Ag Ag S S Ag S Si Si S Ag S S Ag Ag S S Ag S Si Si S Ag S S Ag Ag S S Ag S Si Si S Ag S S Ag Ag S S Ag S Si Si S Ag S S Ag Ag S S Ag S Si Si S Ag S S Ag Ag S S Ag S Si Si S Ag S S Ag Te Ga Te Ga Te Ag Te Ag Te Ga Te Ga Te Ag Te Ag Te Ga Te Ga Te Ag Te Ag Te Ga Te Ga Te Ag Te Ag Te Ga Te Ga Te Ag Te Ag Te Ga Te Ga Te Ag Te Ag Te Ga Te Ga Te Ag Te Ag Te Ga Te Ga Te Ag Te Ag", "substrate_atoms": 96, "positions_from_the_learned_potential_A": [[1.05, 6.54, 6.92], [6.02, 1.67, 6.99], [2.57, 4.67, 7.14], [0.33, 3.82, 7.92], [3.08, 1.17, 8.7], [5.25, 1.03, 8.83], [3.2, 5.61, 8.9], [5.35, 5.49, 9.14], [1.73, 2.57, 10.29], [5.89, 2.0, 10.58], [2.25, 4.99, 10.68], [4.2, 3.53, 11.77], [0.81, 0.22, 11.8], [2.74, 1.68, 12.9], [5.68, 5.32, 12.95], [3.27, 5.88, 13.43], [6.18, 2.18, 14.39], [1.76, 2.28, 14.65], [6.29, 4.33, 14.69], [1.87, 4.44, 14.95], [4.78, 0.73, 15.91], [2.37, 1.29, 16.39], [5.31, 4.94, 16.44], [0.66, 6.39, 17.54], [3.86, 3.08, 17.57], [5.79, 1.63, 18.67], [2.14, 4.6, 18.72], [6.32, 4.04, 19.2], [2.65, 1.13, 20.16], [4.81, 1.03, 20.42], [2.76, 5.59, 20.45], [4.92, 5.48, 20.71], [1.24, 2.57, 21.67], [5.42, 2.01, 22.15], [1.77, 4.98, 22.21], [3.71, 3.53, 23.3], [0.32, 0.22, 23.33], [2.3, 1.65, 24.28], [5.32, 5.22, 24.52], [2.93, 5.87, 24.97], [5.93, 2.13, 26.0], [1.51, 2.27, 26.12], [5.96, 4.3, 26.29], [1.54, 4.39, 26.56], [5.19, 0.67, 27.92], [2.52, 1.09, 27.54], [4.89, 5.0, 27.97], [3.74, 2.96, 28.9], [1.05, 13.15, 6.92], [6.02, 8.28, 6.99], [2.57, 11.28, 7.14], [0.33, 10.43, 7.92], [3.08, 7.78, 8.7], [5.25, 7.65, 8.83], [3.2, 12.22, 8.9], [5.35, 12.1, 9.14], [1.73, 9.19, 10.29], [5.89, 8.62, 10.58], [2.25, 11.6, 10.68], [4.2, 10.14, 11.77], [0.81, 6.83, 11.8], [2.74, 8.29, 12.9], [5.68, 11.93, 12.95], [3.27, 12.49, 13.43], [6.18, 8.79, 14.39], [1.76, 8.89, 14.65], [6.29, 10.94, 14.69], [1.87, 11.05, 14.95], [4.78, 7.34, 15.91], [2.37, 7.91, 16.39], [5.31, 11.55, 16.44], [0.66, 13.0, 17.54], [3.86, 9.69, 17.57], [5.79, 8.24, 18.67], [2.14, 11.21, 18.72], [6.32, 10.65, 19.2], [2.65, 7.74, 20.16], [4.81, 7.64, 20.42], [2.76, 12.2, 20.45], [4.92, 12.09, 20.71], [1.24, 9.19, 21.67], [5.42, 8.62, 22.15], [1.77, 11.59, 22.21], [3.71, 10.14, 23.3], [0.32, 6.83, 23.33], [2.18, 8.24, 24.43], [5.17, 12.0, 24.64], [2.72, 12.46, 25.06], [5.44, 8.82, 25.87], [1.0, 8.69, 26.11], [5.74, 10.92, 26.33], [1.35, 10.87, 26.5], [3.92, 7.37, 27.47], [1.4, 7.52, 27.75], [4.96, 11.46, 28.2], [2.45, 10.18, 28.68], [3.93, 2.98, 50.68], [5.08, 1.05, 49.49], [3.87, 12.02, 49.74], [2.16, 3.51, 48.85], [0.66, 1.42, 48.13], [2.32, 12.45, 47.47], [3.65, 4.02, 46.72], [5.48, 2.02, 46.06], [3.82, 13.15, 45.23], [5.48, 11.19, 44.63], [0.66, 2.56, 43.94], [2.18, 0.53, 43.25], [0.53, 11.8, 42.65], [5.49, 3.12, 41.87], [3.68, 1.13, 41.18], [5.49, 12.37, 40.48], [0.53, 3.69, 39.7], [2.18, 1.74, 39.1], [0.66, 12.93, 38.41], [2.18, 10.91, 37.72], [3.82, 2.34, 37.11], [5.49, 0.27, 36.34], [3.68, 11.51, 35.64], [2.2, 2.91, 34.94], [0.57, 0.79, 34.19], [2.18, 12.02, 33.54], [3.97, 3.43, 32.9], [5.43, 1.32, 32.3], [3.9, 12.51, 31.63], [1.91, 3.54, 31.12], [6.42, 2.06, 30.05], [2.2, 0.71, 30.1], [0.63, 9.59, 50.68], [1.79, 7.66, 49.49], [0.58, 5.4, 49.74], [5.45, 10.13, 48.85], [3.95, 8.03, 48.13], [5.62, 5.84, 47.47], [0.36, 10.63, 46.72], [2.18, 8.63, 46.06], [0.53, 6.53, 45.23], [2.18, 4.58, 44.63], [3.96, 9.17, 43.94], [5.48, 7.14, 43.25], [3.82, 5.19, 42.65], [2.2, 9.73, 41.87], [0.39, 7.74, 41.18], [2.2, 5.76, 40.48], [3.82, 10.3, 39.7], [5.48, 8.35, 39.1], [3.96, 6.32, 38.41], [5.48, 4.3, 37.72], [0.53, 8.95, 37.11], [2.2, 6.88, 36.34], [0.39, 4.9, 35.64], [5.49, 9.53, 34.94], [3.88, 7.41, 34.24], [5.52, 5.49, 33.53], [0.68, 10.01, 32.73], [2.33, 7.96, 32.22], [0.66, 6.01, 31.6], [6.17, 10.62, 30.28], [3.95, 8.65, 30.33], [6.03, 7.01, 29.32]], "relaxed_positions_A": [[1.05, 6.54, 6.92], [6.02, 1.67, 6.99], [2.57, 4.67, 7.14], [0.33, 3.82, 7.92], [3.08, 1.17, 8.7], [5.25, 1.03, 8.83], [3.2, 5.61, 8.9], [5.35, 5.49, 9.14], [1.73, 2.57, 10.29], [5.89, 2.0, 10.58], [2.25, 4.99, 10.68], [4.2, 3.53, 11.77], [0.81, 0.22, 11.8], [2.74, 1.68, 12.9], [5.68, 5.32, 12.95], [3.27, 5.88, 13.43], [6.18, 2.18, 14.39], [1.76, 2.28, 14.65], [6.29, 4.33, 14.69], [1.87, 4.44, 14.95], [4.78, 0.73, 15.91], [2.37, 1.29, 16.39], [5.31, 4.94, 16.44], [0.66, 6.39, 17.54], [3.86, 3.08, 17.57], [5.79, 1.63, 18.67], [2.14, 4.6, 18.72], [6.32, 4.04, 19.2], [2.65, 1.13, 20.16], [4.81, 1.03, 20.42], [2.76, 5.59, 20.45], [4.92, 5.48, 20.71], [1.24, 2.57, 21.67], [5.42, 2.01, 22.15], [1.77, 4.98, 22.21], [3.71, 3.53, 23.3], [0.32, 0.22, 23.33], [2.29, 1.63, 24.25], [5.32, 5.22, 24.52], [2.93, 5.88, 24.97], [5.9, 2.13, 25.98], [1.5, 2.25, 26.09], [5.95, 4.31, 26.3], [1.55, 4.36, 26.55], [5.42, 0.66, 27.96], [2.53, 1.05, 27.5], [4.91, 4.99, 28.0], [3.76, 2.89, 28.75], [1.05, 13.15, 6.92], [6.02, 8.28, 6.99], [2.57, 11.28, 7.14], [0.33, 10.43, 7.92], [3.08, 7.78, 8.7], [5.25, 7.65, 8.83], [3.2, 12.22, 8.9], [5.35, 12.1, 9.14], [1.73, 9.19, 10.29], [5.89, 8.62, 10.58], [2.25, 11.6, 10.68], [4.2, 10.14, 11.77], [0.81, 6.83, 11.8], [2.74, 8.29, 12.9], [5.68, 11.93, 12.95], [3.27, 12.49, 13.43], [6.18, 8.79, 14.39], [1.76, 8.89, 14.65], [6.29, 10.94, 14.69], [1.87, 11.05, 14.95], [4.78, 7.34, 15.91], [2.37, 7.91, 16.39], [5.31, 11.55, 16.44], [0.66, 13.0, 17.54], [3.86, 9.69, 17.57], [5.79, 8.24, 18.67], [2.14, 11.21, 18.72], [6.32, 10.65, 19.2], [2.65, 7.74, 20.16], [4.81, 7.64, 20.42], [2.76, 12.2, 20.45], [4.92, 12.09, 20.71], [1.24, 9.19, 21.67], [5.42, 8.62, 22.15], [1.77, 11.59, 22.21], [3.71, 10.14, 23.3], [0.32, 6.83, 23.33], [2.17, 8.24, 24.43], [5.18, 11.98, 24.62], [2.76, 12.46, 25.11], [5.43, 8.81, 25.9], [1.01, 8.67, 26.13], [5.75, 10.91, 26.32], [1.35, 10.84, 26.53], [3.93, 7.35, 27.53], [1.39, 7.42, 27.71], [4.98, 11.49, 28.19], [2.36, 10.56, 28.85], [3.92, 2.99, 50.67], [5.07, 1.06, 49.48], [3.86, 12.03, 49.72], [2.15, 3.52, 48.83], [0.65, 1.43, 48.11], [2.31, 12.46, 47.46], [3.64, 4.03, 46.71], [5.47, 2.03, 46.04], [3.81, 13.16, 45.22], [5.47, 11.2, 44.61], [0.65, 2.57, 43.93], [2.17, 0.54, 43.24], [0.52, 11.81, 42.63], [5.48, 3.13, 41.86], [3.67, 1.14, 41.16], [5.48, 12.38, 40.46], [0.52, 3.7, 39.69], [2.18, 1.75, 39.08], [0.65, 12.94, 38.39], [2.17, 10.92, 37.71], [3.81, 2.35, 37.1], [5.48, 0.28, 36.32], [3.67, 11.52, 35.63], [2.19, 2.92, 34.93], [0.56, 0.79, 34.19], [2.17, 12.03, 33.52], [3.96, 3.44, 32.89], [5.43, 1.33, 32.3], [3.89, 12.53, 31.61], [1.97, 3.57, 31.06], [6.45, 2.11, 30.08], [2.19, 0.7, 30.06], [0.62, 9.6, 50.67], [1.78, 7.67, 49.48], [0.57, 5.41, 49.72], [5.44, 10.14, 48.83], [3.94, 8.04, 48.11], [5.61, 5.85, 47.46], [0.35, 10.64, 46.71], [2.17, 8.64, 46.04], [0.52, 6.54, 45.22], [2.18, 4.59, 44.61], [3.95, 9.18, 43.93], [5.47, 7.15, 43.24], [3.81, 5.2, 42.63], [2.19, 9.74, 41.86], [0.38, 7.75, 41.16], [2.19, 5.77, 40.46], [3.81, 10.31, 39.69], [5.47, 8.36, 39.08], [3.95, 6.33, 38.39], [5.47, 4.31, 37.71], [0.52, 8.96, 37.1], [2.19, 6.89, 36.32], [0.38, 4.91, 35.63], [5.48, 9.54, 34.93], [3.87, 7.42, 34.22], [5.51, 5.5, 33.51], [0.68, 10.02, 32.7], [2.34, 7.98, 32.18], [0.67, 6.02, 31.58], [6.23, 10.49, 30.19], [3.86, 8.73, 30.22], [6.07, 7.19, 29.38]], "largest_force_eV_per_A": 0.056}, "notes_on_the_results": {"warnings": ["Ag₂SiS₃'s bare levels, and so the dipole, are those of its partly filled plane, and may be far from a real surface's. So may the line-up, where the crystals hardly bond.", "The joined cell has rearranged, moving an atom of Ag in Ag₂SiS₃ by 1.4 Å, and another search could end elsewhere."]}, "run_times": ["structure search with the learned potential PET-MAD and D3 (160 atoms): 338 s on 16 vCPUs (Intel Xeon).", "r²SCAN+rVV10 potentials and edges of a bulk crystal in our DFT code, 2 runs (8 to 24 atoms): 8 to 13 s each on 16 vCPUs (AMD EPYC).", "HSE06 band edges of a bulk crystal in our DFT code (24 atoms): 30 s on 60 vCPUs (AMD EPYC).", "HSE06 band edges of a bulk crystal in our DFT code (8 atoms): 13 s on 16 vCPUs (AMD EPYC).", "r²SCAN+rVV10 relaxation of a slab in our DFT code, 7 runs (64 to 160 atoms): 144 to 838 s each on 16 vCPUs (AMD EPYC, Intel Xeon).", "r²SCAN+rVV10 single point of a slab in our DFT code, 7 runs (64 to 160 atoms): 71 to 671 s each on 16 vCPUs (Intel Xeon)."]}